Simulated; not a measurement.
{"series": "Paramagnetic pairs with a vacancy of B in bulk hexagonal BN, at the charge -1", "what_changes": "its partner (a small v is a vacancy)", "about": "These values are gathered from the members' own records, and the series may have further members that aren't given here. A pair of members is compared in the methods that have both. The methods disagree on it if two put it in opposite orders, each by more than any stated margin, and it's otherwise too close to tell if one is within that margin. Signs are counted likewise. A percentage is null where the mean size is within the margin. Agreement between methods doesn't show that they're right.", "quantities": [{"quantity": "the principal hyperfine coupling of ¹¹B, for the shell and along the axis where it's largest in HSE06, in MHz", "methods_and_checks": ["These are calculated by DFT in VASP, in HSE06, a dielectric-dependent PBE0, r²SCAN and PBEsol, all at HSE06's static structure, with no spin–orbit coupling. Even in the hybrids, a small isotropic part can be off by tens of per cent or more for that reason, as each record's tests on radicals show. Each cell has one k-point. For the same spin density a coupling goes as 1/S. Against measured couplings, HSE06's median error in size was 7% for nuclei other than transition-metal guests' own, which passed our check, and 39% for those, which missed it: d³ and d⁵ ions were too small, and the d⁷ and d⁸ ions of Co, Ni and Cu too large."], "members": [{"member": "Be_B, S = 1/2", "HSE06": -22.2, "DD-PBE0": -22.4, "r²SCAN": -28.0, "PBEsol": -17.7}, {"member": "C_B, S = 1/2", "HSE06": 19.9, "DD-PBE0": 19.9, "r²SCAN": 17.0, "PBEsol": 21.1}, {"member": "C_N, S = 1/2", "note": "perhaps not the lowest state", "HSE06": -28.1, "DD-PBE0": -28.3, "r²SCAN": -29.9, "PBEsol": -21.4}, {"member": "H_i, S = 1/2", "HSE06": 19.0, "DD-PBE0": 19.0, "r²SCAN": 15.7, "PBEsol": 19.8}, {"member": "O_N, S = 1/2", "HSE06": 19.7, "DD-PBE0": 19.7, "r²SCAN": 16.7, "PBEsol": 20.8}, {"member": "Si_B, S = 1/2", "HSE06": 19.5, "DD-PBE0": 19.2, "r²SCAN": 19.1, "PBEsol": 23.1}, {"member": "v_N, S = 1/2", "HSE06": 23.7, "DD-PBE0": 23.6, "r²SCAN": 20.9, "PBEsol": 25.2}], "agreement": {"margin": 1.0, "all methods": {"on_each_member's_sign": {"agree": 7, "disagree": 0}, "on_each_pair's_order": {"agree": 15, "disagree": 0, "too_close_to_tell": 6}}, "DD-PBE0 against HSE06": {"on_each_member's_sign": {"agree": 7, "disagree": 0}, "on_each_pair's_order": {"agree": 15, "disagree": 0, "too_close_to_tell": 6}, "mean_difference": -0.114, "mean_absolute_difference_as_percent_of_the_mean_size": 0.5, "mean_absolute_difference_in_changes_between_members_as_percent_of_their_mean_size": 0.6}, "r²SCAN against HSE06": {"on_each_member's_sign": {"agree": 7, "disagree": 0}, "on_each_pair's_order": {"agree": 15, "disagree": 0, "too_close_to_tell": 6}, "mean_difference": -2.86, "mean_absolute_difference_as_percent_of_the_mean_size": 13.1, "mean_absolute_difference_in_changes_between_members_as_percent_of_their_mean_size": 8.1}, "PBEsol against HSE06": {"on_each_member's_sign": {"agree": 7, "disagree": 0}, "on_each_pair's_order": {"agree": 15, "disagree": 0, "too_close_to_tell": 6}, "mean_difference": 2.77, "mean_absolute_difference_as_percent_of_the_mean_size": 12.8, "mean_absolute_difference_in_changes_between_members_as_percent_of_their_mean_size": 11.2}}}, {"quantity": "the principal hyperfine coupling of ¹⁴N, for the shell and along the axis where it's largest in HSE06, in MHz", "methods_and_checks": ["These are calculated by DFT in VASP, in HSE06, a dielectric-dependent PBE0, r²SCAN and PBEsol, all at HSE06's static structure, with no spin–orbit coupling. Even in the hybrids, a small isotropic part can be off by tens of per cent or more for that reason, as each record's tests on radicals show. Each cell has one k-point. For the same spin density a coupling goes as 1/S. Against measured couplings, HSE06's median error in size was 7% for nuclei other than transition-metal guests' own, which passed our check, and 39% for those, which missed it: d³ and d⁵ ions were too small, and the d⁷ and d⁸ ions of Co, Ni and Cu too large."], "members": [{"member": "Be_B, S = 1/2", "HSE06": 146.0, "DD-PBE0": 147.0, "r²SCAN": 167.0, "PBEsol": 125.0}, {"member": "C_B, S = 1/2", "HSE06": 151.0, "DD-PBE0": 152.0, "r²SCAN": 155.0, "PBEsol": 134.0}, {"member": "C_N, S = 1/2", "note": "perhaps not the lowest state", "HSE06": -6.46, "DD-PBE0": -6.57, "r²SCAN": -2.22, "PBEsol": -6.59}, {"member": "H_i, S = 1/2", "HSE06": 126.0, "DD-PBE0": 127.0, "r²SCAN": 129.0, "PBEsol": 108.0}, {"member": "O_N, S = 1/2", "HSE06": 145.0, "DD-PBE0": 146.0, "r²SCAN": 148.0, "PBEsol": 127.0}, {"member": "Si_B, S = 1/2", "HSE06": 165.0, "DD-PBE0": 168.0, "r²SCAN": 170.0, "PBEsol": 132.0}, {"member": "v_N, S = 1/2", "HSE06": 155.0, "DD-PBE0": 156.0, "r²SCAN": 159.0, "PBEsol": 137.0}], "agreement": {"margin": 1.0, "all methods": {"on_each_member's_sign": {"agree": 7, "disagree": 0}, "on_each_pair's_order": {"agree": 16, "disagree": 5}}, "DD-PBE0 against HSE06": {"on_each_member's_sign": {"agree": 7, "disagree": 0}, "on_each_pair's_order": {"agree": 20, "disagree": 0, "too_close_to_tell": 1}, "mean_difference": 1.13, "mean_absolute_difference_as_percent_of_the_mean_size": 0.9, "mean_absolute_difference_in_changes_between_members_as_percent_of_their_mean_size": 1.6}, "r²SCAN against HSE06": {"on_each_member's_sign": {"agree": 7, "disagree": 0}, "on_each_pair's_order": {"agree": 18, "disagree": 2, "too_close_to_tell": 1}, "mean_difference": 6.32, "mean_absolute_difference_as_percent_of_the_mean_size": 4.9, "mean_absolute_difference_in_changes_between_members_as_percent_of_their_mean_size": 10.1}, "PBEsol against HSE06": {"on_each_member's_sign": {"agree": 7, "disagree": 0}, "on_each_pair's_order": {"agree": 18, "disagree": 2, "too_close_to_tell": 1}, "mean_difference": -17.9, "mean_absolute_difference_as_percent_of_the_mean_size": 14.0, "mean_absolute_difference_in_changes_between_members_as_percent_of_their_mean_size": 18.4}}}]}